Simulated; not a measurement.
{"series": "Ordered monolayers: R = biphenyl-4-yl; bare rutile SnO₂(110); 4.66 molecules per nm²", "what_changes": "the head", "about": "These values are gathered from the members' own records, and the series may have further members that aren't given here. A pair of members is compared in the methods that have both. The methods disagree on it if two put it in opposite orders, each by more than any stated margin, and it's otherwise too close to tell if one is within that margin. Signs are counted likewise. A percentage is null where the mean size is within the margin. Agreement between methods doesn't show that they're right.", "quantities": [{"quantity": "the energy of the equation, per molecule, in eV", "methods_and_checks": ["Plane-wave PAW DFT in VASP 6.6.1, at 0 K with no vibrations. rev-vdW-DF2 relaxed the structures, and r²SCAN+rVV10, optB88-vdW and BEEF-vdW are single points on those. These calculations missed our marks against measured monolayers, as their changes of work function are off by 69 to 87%, mostly too negative, and their energies are unchecked. A second, harder search of 55 random layers found a packing over 0.1 eV lower for 3 of them, by up to 0.3 eV (16%). It moved their changes of work function, which depend strongly on the packing, by about 0.14 eV (12%) on average, and by up to 1.6 eV."], "members": [{"member": "R–COOH → RCOO* + H*", "note": "Not every molecule has a bond to the face, going by distances. Protons moved as it relaxed. In each cell the molecules have given 1 to the face, where by the equation they give 2. The values are of the relaxed structure.", "rev-vdW-DF2": -2.51, "r²SCAN+rVV10": -2.77, "optB88-vdW": -2.87, "BEEF-vdW": -2.09}, {"member": "R–PO(OH)₂ → RPO₃H* + H*", "note": "Not every molecule has a bond to the face, going by distances. Protons moved as it relaxed. In each cell the molecules have given 1 to the face, where by the equation they give 2. The values are of the relaxed structure.", "rev-vdW-DF2": -3.1, "r²SCAN+rVV10": -3.47, "optB88-vdW": -3.51, "BEEF-vdW": -2.35}, {"member": "R–SH → RS* + H*", "note": "The layer closes the slab's gap, so electrons pass between the molecules and the slab. These functionals' gaps are too small, so the change of work function may be far off: for a thiol on SnO₂ that transfer made about 1 eV (40%) of it.", "rev-vdW-DF2": -1.92, "r²SCAN+rVV10": -2.11, "optB88-vdW": -2.21, "BEEF-vdW": -1.2}], "agreement": {"margin": 0.1, "all methods": {"on_each_member's_sign": {"agree": 3, "disagree": 0}, "on_each_pair's_order": {"agree": 3, "disagree": 0}}, "r²SCAN+rVV10 against rev-vdW-DF2": {"on_each_member's_sign": {"agree": 3, "disagree": 0}, "on_each_pair's_order": {"agree": 3, "disagree": 0}, "mean_difference": -0.273, "mean_absolute_difference_as_percent_of_the_mean_size": 10.9, "mean_absolute_difference_in_changes_between_members_as_percent_of_their_mean_size": 15.3}, "optB88-vdW against rev-vdW-DF2": {"on_each_member's_sign": {"agree": 3, "disagree": 0}, "on_each_pair's_order": {"agree": 3, "disagree": 0}, "mean_difference": -0.353, "mean_absolute_difference_as_percent_of_the_mean_size": 14.1, "mean_absolute_difference_in_changes_between_members_as_percent_of_their_mean_size": 10.2}, "BEEF-vdW against rev-vdW-DF2": {"on_each_member's_sign": {"agree": 3, "disagree": 0}, "on_each_pair's_order": {"agree": 3, "disagree": 0}, "mean_difference": 0.63, "mean_absolute_difference_as_percent_of_the_mean_size": 25.1, "mean_absolute_difference_in_changes_between_members_as_percent_of_their_mean_size": 28.0}}}, {"quantity": "the change of work function, in eV", "methods_and_checks": ["Plane-wave PAW DFT in VASP 6.6.1, at 0 K with no vibrations. rev-vdW-DF2 relaxed the structures, and r²SCAN+rVV10, optB88-vdW and BEEF-vdW are single points on those. These calculations missed our marks against measured monolayers, as their changes of work function are off by 69 to 87%, mostly too negative, and their energies are unchecked. A second, harder search of 55 random layers found a packing over 0.1 eV lower for 3 of them, by up to 0.3 eV (16%). It moved their changes of work function, which depend strongly on the packing, by about 0.14 eV (12%) on average, and by up to 1.6 eV."], "members": [{"member": "R–COOH → RCOO* + H*", "note": "Not every molecule has a bond to the face, going by distances. Protons moved as it relaxed. In each cell the molecules have given 1 to the face, where by the equation they give 2. The values are of the relaxed structure.", "rev-vdW-DF2": -2.82, "r²SCAN+rVV10": -2.92, "optB88-vdW": -2.84, "BEEF-vdW": -2.78}, {"member": "R–PO(OH)₂ → RPO₃H* + H*", "note": "Not every molecule has a bond to the face, going by distances. Protons moved as it relaxed. In each cell the molecules have given 1 to the face, where by the equation they give 2. The values are of the relaxed structure.", "rev-vdW-DF2": -2.57, "r²SCAN+rVV10": -2.64, "optB88-vdW": -2.58, "BEEF-vdW": -2.51}, {"member": "R–SH → RS* + H*", "note": "The layer closes the slab's gap, so electrons pass between the molecules and the slab. These functionals' gaps are too small, so the change of work function may be far off: for a thiol on SnO₂ that transfer made about 1 eV (40%) of it.", "rev-vdW-DF2": -2.37, "r²SCAN+rVV10": -2.09, "optB88-vdW": -2.38, "BEEF-vdW": -2.25}], "agreement": {"margin": 0.3, "all methods": {"on_each_member's_sign": {"agree": 3, "disagree": 0}, "on_each_pair's_order": {"agree": 1, "disagree": 0, "too_close_to_tell": 2}}, "r²SCAN+rVV10 against rev-vdW-DF2": {"on_each_member's_sign": {"agree": 3, "disagree": 0}, "on_each_pair's_order": {"agree": 1, "disagree": 0, "too_close_to_tell": 2}, "mean_difference": 0.0367, "mean_absolute_difference_as_percent_of_the_mean_size": 5.8, "mean_absolute_difference_in_changes_between_members_as_percent_of_their_mean_size": null}, "optB88-vdW against rev-vdW-DF2": {"on_each_member's_sign": {"agree": 3, "disagree": 0}, "on_each_pair's_order": {"agree": 1, "disagree": 0, "too_close_to_tell": 2}, "mean_difference": -0.0133, "mean_absolute_difference_as_percent_of_the_mean_size": 0.5, "mean_absolute_difference_in_changes_between_members_as_percent_of_their_mean_size": null}, "BEEF-vdW against rev-vdW-DF2": {"on_each_member's_sign": {"agree": 3, "disagree": 0}, "on_each_pair's_order": {"agree": 1, "disagree": 0, "too_close_to_tell": 2}, "mean_difference": 0.0733, "mean_absolute_difference_as_percent_of_the_mean_size": 2.8, "mean_absolute_difference_in_changes_between_members_as_percent_of_their_mean_size": null}}}]}